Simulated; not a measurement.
{"formula": "Sc7Fe2Se2", "space_group": "Imm2", "property": "orbital make-up of the electronic states", "method": {"name": "r²SCAN, with Löwdin's projections of the states", "program": "our DFT code", "known_error": "In our tests on 61 crystals, our DFT code and VASP agreed within 0.05 eV on a centre and 1 point on a share nine times in ten, but another choice of orbitals often changes a share by 10 to 60% of itself, and typically moves a centre by 0.1 eV, or by 0.3 for an early metal's d and 0.7 for a metal's p."}, "notes": ["Our DFT code projects the states on free atoms' orbitals, made orthogonal by Löwdin's method, and our own script averages over energy, so counts and shares are approximate.", "A shell's centre is the mean energy of the middle 80% of its filled states, over all its element's atoms, and its marks are the means around their 10% and 90% points. Its count includes its share of the bonds, so a formally empty shell has one too.", "Energies are from the Fermi level, and states are counted down to −12 eV, or −17 for Sc 3d and Se 4p. A shell may have gaps between its marks, so its centre is a mean and needn't be a level. Weight in a distant band can pull a mark far out, and the centre too.", "Densities of states are of both spins, and are converged to about 5%, except beside narrow peaks and in dips. Those at the Fermi level are averaged over about 0.1 eV, so beside a steep edge they take in its tail.", "The rest of the states lies in shells that aren't named, such as most elements' outer s, or in no orbital, as between the atoms. Most metals' empty p shells aren't projected on, so their neighbours' counts and shares take in part of that weight.", "The d shell of Sc is wide enough to take in part of the neighbours' states, so its weight in the filled states and at the Fermi level can be too high.", "These states are calculated without spin–orbit coupling, which would split Se 4p.", "The remaining notes are on the crystal's structure and ground state.", "r²SCAN can give a metal moments that are too large, or that the real one lacks, and can choose the wrong order."], "structure": {"cell": {"a": 3.658, "b": 14.051, "c": 8.565}, "sites": [["Sc", "2a", 0, 0, 0], ["Sc", "4d", 0, 0.1275, 0.4063], ["Sc", "4d", 0, 0.3143, 0.627], ["Sc", "4d", 0, 0.3587, 0.2487], ["Fe", "4d", 0, 0.233, 0.9294], ["Se", "2a", 0, 0, 0.6567], ["Se", "2b", 0, 0.5, 0.7521]], "relaxed_in": "r²SCAN", "starting_structure": "a guess, made by putting other elements into a known structure and scaling its cell"}, "values": {"filled_shells": {"Sc 3d": {"electrons_per_atom": 1.9, "centre_eV": -1.47, "lower_mark_eV": -4.5, "upper_mark_eV": -0.3}, "Fe 3d": {"electrons_per_atom": 6.9, "centre_eV": -2.01, "lower_mark_eV": -2.8, "upper_mark_eV": -0.6}, "Se 4p": {"electrons_per_atom": 4.8, "centre_eV": -4.74, "lower_mark_eV": -5.9, "upper_mark_eV": -2.8}}, "states_at_the_fermi_level_per_eV_per_atom": 0.4, "mean_states_per_eV_per_atom_in_ranges_from_the_fermi_level": {"−1.5 to 0 eV": 0.98, "−0.3 to 0 eV": 0.67, "0 to 0.3 eV": 0.56, "0 to 1.5 eV": 0.96}, "shares_at_the_fermi_level_percent": {"Sc 3d": 70, "Fe 3d": 11, "Se 4p": 2, "the rest": 17}, "states_at_the_fermi_level_per_eV_per_atom_of_its_element": {"Sc 3d": 0.44, "Fe 3d": 0.24, "Se 4p": 0.038}}, "ground_state": {"method": "r²SCAN", "program": "our DFT code", "energy_above_hull_meV_per_atom": 35, "magnetic_order": "antiferromagnetic"}, "notes_on_the_results": {"notes": ["Within 1.5 eV of the Fermi level the density of states, per eV and atom and averaged over about 0.1 eV, is highest (1.59) at −0.65 eV. It stays above half of that from −1.53 to −0.38 eV, which reaches beyond those 1.5 eV. Within 1.5 eV of the Fermi level it is lowest (0.39) at +0.05 eV."]}, "run_times": {"this_property": ["Our DFT code, r²SCAN single point with density of states (22 atoms, 120 k-points, 720-point k-mesh for the density of states, spin-polarised): 8.3 min on 16 vCPUs (AMD EPYC)."]}}